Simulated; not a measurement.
{"formula": "CuGaHfSe3", "space_group": "Cmcm", "property": "effective masses", "method": {"name": "r²SCAN without spin–orbit coupling or phonons, as the bare bands' conductivity masses, averaged over each edge's carriers at 300 K", "program": "The DFT code and BoltzTraP2 26.3.1", "known_error": "In our tests against HSE06 with spin–orbit coupling, r²SCAN's mean masses were 8% off for the electrons of 12 semiconductors and 13% off for the holes of nine, which were mostly too light."}, "notes": ["A carrier's mass is the harmonic mean over directions.", "The distance to the next band is the least at one k-point, among the states within 0.1 eV of the edge.", "Coordinates of k are in the reciprocal axes of the conventional cell.", "The remaining notes are on the crystal's structure and ground state.", "r²SCAN puts Cu's and Ag's filled d levels too high, so such a compound's gap is typically 0.6 to 1.1 eV too narrow, and can close."], "caution": "Some of these results are doubtful; see the notes after them.", "values": {"electron_mass_mₑ": 0.53, "electron_masses_by_direction_mₑ": {"along a": 0.2, "along c": 2.9, "along b": 3.6}, "electron_density_of_states_mass_mₑ": 1.6, "effective_density_of_conduction_states_at_300_K_per_cm3": 5.3e+19, "conduction_bottom_at": "zone-boundary point k = (0, 1, 0)", "distance_to_the_next_conduction_band_eV": 0.0, "hole_mass_mₑ": 0.65, "hole_masses_by_direction_mₑ": {"along a": 0.32, "along c": 0.87, "along b": 2.7}, "hole_density_of_states_mass_mₑ": 1.2, "effective_density_of_valence_states_at_300_K_per_cm3": 3.4e+19, "valence_top_at": "zone-boundary point k = (0, 1, 0)", "distance_to_the_next_valence_band_eV": 0.0}, "structure": {"cell": {"a": 3.813, "b": 13.727, "c": 10.059}, "sites": [["Ga", "4c", 0, 0.2505, 0.25], ["Cu", "4c", 0, 0.5354, 0.25], ["Hf", "4a", 0, 0, 0], ["Se", "4c", 0, 0.9245, 0.25], ["Se", "8f", 0, 0.3669, 0.5531]], "relaxed_in": "r²SCAN", "starting_structure": "a guess, made by putting other elements into a known structure and scaling its cell"}, "ground_state": {"method": "r²SCAN", "program": "dft", "energy_above_hull_meV_per_atom": 157, "magnetic_order": "none"}, "notes_on_the_results": {"notes": ["HSE06 puts the valence top at Γ, so the holes' masses may differ from these."]}, "run_times": {"this_property": ["r²SCAN single point with band energies (12 atoms, 96 k-points, bands at 48 k-points): 24 s on 4 vCPUs (AMD EPYC).", "r²SCAN single point with band energies, 5 runs (12 atoms, 96 k-points): from 15 s (bands at 195 k-points) to 33 s (bands at 320 k-points) on 16 vCPUs, summing to 1.9 min.", "BoltzTraP2, band interpolation and Boltzmann transport (12 atoms, 6 bands, 722 irreducible k-points): 16 s on 4 vCPUs (AMD EPYC).", "Together these used 33 vCPU-minutes."]}}